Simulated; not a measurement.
{"material": "P4₂/mnm SnO₂(110) on P6₃mc ZnO(10-10)", "family": "junctions of semiconductors and insulators", "design": {"substrate": "ZnO", "film": "SnO2", "fit": 1}, "method": "One abrupt interface between two stoichiometric slabs in vacuum, at 0 K, with the film strained to the substrate. Indices are on the axes of each space group's standard setting. Each crystal was relaxed beforehand in r²SCAN+rVV10 in VASP. The learned potential PET-MAD ranked its faces and endings, and with D3 chose the arrangement, and but for magnetic metals and some other magnets set the film's thinning and inner displacements and each slab's far face, which DFT holds as they are. r²SCAN+rVV10 in our DFT code (PAW, 480 eV, dipole correction) relaxed up to 6 Å on each side of the interface, and the same atoms of each slab alone, for up to three pairs of endings. The values are those of the pair with the highest work of separation less the cost of its two cuts, which is the potential's less what the bare slabs gain in DFT. Band edges are those of the unstrained bulk crystals in HSE06, plus any spin–orbit shift from r²SCAN in VASP, lined up by the atoms' potentials in each slab's middle, and followed to the interface along any field there.", "check_against_measurements": {"summary": "The valence offsets were compared with published measurements on 103 pairs, whatever face was measured, and the conduction offsets on 40, many of them derived from measured gaps. They were 0.91 and 0.93 eV off (root mean square). Half of the valence offsets were within 0.38 eV, but 19 missed by over 1 eV, and the worst by 3.9 eV. Sorted afterwards, those with a face that is said to be made neutral by a partly filled plane, or with a warning of a field, did no better than predicting no change, and those with a gap of over 6 eV were about 1.2 eV off. The work and the dipole are unchecked. About a fifth of the library was added after this comparison: most of its magnets, ordered alloys and semimetals, every crystal of over 24 atoms, and those with Pr, Nd or a noble gas.", "properties": {"valence offset": {"bar": "missed, with a mean error in a change of 0.92 eV, against a bar of 0.35 and 1.76 for predicting no change", "least_change_taken_as_resolved": "0.95 eV"}, "conduction offset": {"bar": "missed, with a mean error in a change of 0.70 eV, against a bar of 0.35 and 1.42 for predicting no change", "least_change_taken_as_resolved": "0.95 eV"}}}, "warnings": ["Nothing tests how far the two crystals would react in time, or whether this interface could be grown. Other faces, endings or oxygen contents can give very different values."], "substrate": {"formula": "ZnO", "space_group": "P6_3mc", "lattice_lengths_A": [3.232, 3.232, 5.202], "face": "(10-10)", "cells_in_the_ending": 1, "outer_planes_before_relaxing": "ZnO, ZnO at 0.9 Å, ZnO at 2.8 Å", "on_the_relaxed_bare_face": "each element's outermost atom lies at a depth of 0.0 Å for O and 0.3 Å for Zn", "hse06_gap_eV": 2.52, "r2scan_rvv10_gap_without_spin_orbit_coupling_eV": 1.19, "spin_orbit_coupling_included": true, "bare_ionisation_energy_eV": 7.07, "bare_electron_affinity_eV": 4.55}, "film": {"formula": "SnO2", "space_group": "P4_2/mnm", "lattice_lengths_A": [4.752, 4.752, 3.205], "face": "(110)", "cells_in_the_ending": 1, "outer_planes_before_relaxing": "O, Sn₂O₂ at 1.3 Å, O at 2.6 Å", "on_the_relaxed_bare_face": "each element's outermost atom lies at a depth of 0.0 Å for O and 1.2 Å for Sn", "note": "The lattice lengths are the unstrained crystal's, and the bare levels the strained film's.", "hse06_gap_eV": 2.85, "r2scan_rvv10_gap_without_spin_orbit_coupling_eV": 1.75, "spin_orbit_coupling_included": true, "bare_ionisation_energy_eV": 9.0, "bare_electron_affinity_eV": 6.14}, "fit": "3 cells of SnO₂(110) on 4 of ZnO(10-10), with [001] along [1-210], in 67.3 Å² and 236 atoms; the film is strained by +3.2% and +0.9% in the plane and −0.2% along its normal", "values": {"valence_offset_eV": -1.29, "conduction_offset_eV": -0.96, "work_of_separation_J_per_m2": 1.2, "shortest_distance_across_A": 1.91, "interface_dipole_eV": 0.64, "alignment": "staggered (type II), with the lower conduction edge in SnO₂ and the higher valence edge in ZnO"}, "standard_errors": {}, "definitions": {"valence_offset_eV": "The film's valence edge less the substrate's.", "conduction_offset_eV": "The film's conduction edge less the substrate's.", "work_of_separation_J_per_m2": "The energy to part the interface into two relaxed slabs, with the film still strained.", "shortest_distance_across_A": "The shortest distance between an atom of the substrate and one of the film.", "interface_dipole_eV": "How far joining raises the film's levels against the substrate's, from where a common vacuum level puts them."}, "search": ["the learned potential PET-MAD, with D3's dispersion, relaxed 32 placings, and has a work of separation of 1.13 J/m² for this one", "ZnO ends, before relaxing and in one cell of its face, in ZnO, ZnO at 0.9 Å, ZnO at 2.8 Å", "SnO₂ ends, before relaxing and in one cell of its face, in O, Sn₂O₂ at 1.3 Å, O at 2.6 Å"], "other_endings": [], "bonding": "shortest distance across 1.91 Å (O–Zn, the film's atom first); contacts within 1.17 times their covalent radii and 0.7 Å of both atoms' shortest: O–Zn 5.9 per nm² at 1.91–2.17 Å, Sn–O 3.0 per nm² at 2.14–2.20 Å", "structure": {"cell_A": [[3.232, 0.0, 0.0], [0.0, 20.807, 0.0], [0.0, 0.0, 56.0]], "symbols": "Zn O Zn O Zn O Zn O Zn O Zn O Zn O Zn O Zn O Zn O Zn O Zn O Zn O Zn O Zn O Zn O Zn O Zn O Zn O Zn O Zn O Zn O Zn O Zn O Zn O Zn O Zn O Zn O Zn O Zn O Zn O Zn O Zn O Zn O Zn O Zn O Zn O Zn O Zn O Zn O Zn O Zn O Zn O Zn O Zn O Zn O Zn O Zn O Zn O Zn O Zn O Zn O Zn O Zn O Zn O Zn O Zn O Zn O Zn O Zn O Zn O Zn O Zn O Zn O O Sn Sn O O O O Sn Sn O O O O Sn Sn O O O O Sn Sn O O O O Sn Sn O O O O Sn Sn O O O O Sn Sn O O O O Sn Sn O O O O Sn Sn O O O O Sn Sn O O O O Sn Sn O O O O Sn Sn O O O O Sn Sn O O O O Sn Sn O O O O Sn Sn O O O O Sn Sn O O O O Sn Sn O O O O Sn Sn O O O", "substrate_atoms": 128, "positions_from_the_learned_potential_A": [[1.61, 20.63, 7.75], [1.61, 3.22, 7.43], [3.23, 2.61, 8.23], [3.23, 0.64, 8.35], [3.23, 20.8, 10.26], [3.23, 3.23, 10.18], [1.62, 2.62, 11.1], [1.61, 0.64, 11.13], [1.62, 0.0, 12.99], [1.62, 3.23, 12.99], [3.23, 2.6, 13.92], [3.23, 0.63, 13.92], [3.23, 0.0, 15.79], [3.23, 3.23, 15.79], [1.62, 2.6, 16.72], [1.62, 0.63, 16.72], [1.62, 0.0, 18.59], [1.62, 3.23, 18.59], [3.23, 2.6, 19.52], [3.23, 0.63, 19.52], [3.23, 0.0, 21.38], [3.23, 3.23, 21.38], [1.62, 2.6, 22.32], [1.62, 0.63, 22.32], [1.71, 0.1, 24.26], [1.74, 3.26, 24.17], [0.12, 2.7, 25.15], [0.1, 0.7, 25.29], [0.26, 20.72, 27.17], [0.29, 3.34, 27.0], [1.9, 2.49, 27.78], [1.89, 0.52, 28.22], [1.61, 5.03, 7.75], [1.61, 8.42, 7.43], [3.23, 7.81, 8.23], [3.23, 5.85, 8.35], [3.23, 5.19, 10.26], [3.23, 8.44, 10.18], [1.62, 7.83, 11.1], [1.61, 5.85, 11.13], [1.62, 5.2, 12.99], [1.62, 8.43, 12.99], [3.23, 7.8, 13.92], [3.23, 5.83, 13.92], [3.23, 5.2, 15.79], [3.23, 8.43, 15.79], [1.62, 7.8, 16.72], [1.62, 5.83, 16.72], [1.62, 5.2, 18.59], [1.62, 8.43, 18.59], [3.23, 7.8, 19.52], [3.23, 5.83, 19.52], [3.23, 5.2, 21.38], [3.23, 8.43, 21.38], [1.62, 7.8, 22.32], [1.62, 5.83, 22.32], [1.69, 5.25, 24.28], [1.64, 8.34, 24.19], [0.02, 7.76, 25.13], [0.08, 5.79, 25.35], [0.21, 5.36, 27.36], [0.1, 8.53, 26.91], [1.72, 8.24, 27.9], [1.88, 6.27, 28.36], [1.61, 10.23, 7.75], [1.61, 13.62, 7.43], [3.23, 13.01, 8.23], [3.23, 11.05, 8.35], [3.23, 10.4, 10.26], [3.23, 13.64, 10.18], [1.62, 13.03, 11.1], [1.61, 11.05, 11.13], [1.62, 10.41, 12.99], [1.62, 13.63, 12.99], [3.23, 13.01, 13.92], [3.23, 11.03, 13.92], [3.23, 10.41, 15.79], [3.23, 13.63, 15.79], [1.62, 13.01, 16.72], [1.62, 11.03, 16.72], [1.62, 10.41, 18.59], [1.62, 13.63, 18.59], [3.23, 13.01, 19.52], [3.23, 11.03, 19.52], [3.23, 10.41, 21.38], [3.23, 13.63, 21.38], [1.62, 13.01, 22.32], [1.62, 11.03, 22.32], [1.5, 10.32, 24.13], [1.45, 13.63, 24.16], [3.07, 12.94, 25.05], [3.11, 10.99, 24.88], [2.96, 10.51, 26.8], [2.84, 13.59, 26.88], [1.21, 13.0, 27.77], [1.34, 11.18, 27.4], [1.61, 15.43, 7.75], [1.61, 18.82, 7.43], [3.23, 18.21, 8.23], [3.23, 16.25, 8.35], [3.23, 15.6, 10.26], [3.23, 18.84, 10.18], [1.62, 18.23, 11.1], [1.61, 16.25, 11.13], [1.62, 15.61, 12.99], [1.62, 18.83, 12.99], [3.23, 18.21, 13.92], [3.23, 16.23, 13.92], [3.23, 15.61, 15.79], [3.23, 18.83, 15.79], [1.62, 18.21, 16.72], [1.62, 16.23, 16.72], [1.62, 15.61, 18.59], [1.62, 18.83, 18.59], [3.23, 18.21, 19.52], [3.23, 16.23, 19.52], [3.23, 15.61, 21.38], [3.23, 18.83, 21.38], [1.62, 18.21, 22.32], [1.62, 16.23, 22.32], [1.52, 15.58, 24.16], [1.66, 18.95, 24.13], [0.04, 18.25, 24.99], [3.14, 16.31, 24.95], [3.02, 15.52, 26.78], [0.13, 18.81, 26.88], [1.74, 17.9, 27.56], [1.4, 16.0, 27.58], [2.05, 6.95, 48.57], [2.05, 10.41, 47.18], [0.44, 6.95, 47.42], [0.44, 11.69, 47.42], [0.44, 9.14, 47.42], [2.05, 6.95, 45.99], [2.06, 10.42, 45.18], [2.06, 13.88, 43.94], [0.44, 10.41, 43.87], [0.44, 8.3, 43.9], [0.44, 12.53, 43.9], [2.06, 10.42, 42.62], [2.06, 13.89, 41.85], [2.05, 10.42, 40.56], [0.44, 13.89, 40.56], [0.44, 11.75, 40.56], [0.44, 9.08, 40.56], [2.06, 13.88, 39.27], [2.06, 10.42, 38.5], [2.05, 13.89, 37.21], [0.44, 10.42, 37.21], [0.44, 8.29, 37.21], [0.44, 12.55, 37.21], [2.06, 10.42, 35.91], [2.06, 13.89, 35.15], [2.06, 10.43, 33.86], [0.45, 13.91, 33.87], [0.45, 11.78, 33.82], [0.44, 9.09, 33.76], [2.09, 13.86, 32.5], [2.07, 10.43, 31.75], [2.16, 14.26, 30.52], [0.45, 9.89, 30.53], [0.41, 7.87, 30.37], [0.61, 13.11, 29.81], [2.06, 9.71, 29.31], [2.05, 0.01, 48.57], [2.05, 3.48, 47.18], [0.44, 0.01, 47.42], [0.44, 4.75, 47.42], [0.44, 2.2, 47.42], [2.05, 0.01, 45.99], [2.06, 3.48, 45.18], [2.06, 6.95, 43.94], [0.44, 3.48, 43.87], [0.44, 1.37, 43.9], [0.44, 5.59, 43.9], [2.06, 3.48, 42.62], [2.06, 6.95, 41.85], [2.05, 3.48, 40.56], [0.44, 6.95, 40.56], [0.44, 4.82, 40.56], [0.44, 2.15, 40.56], [2.06, 6.95, 39.27], [2.06, 3.48, 38.5], [2.05, 6.95, 37.21], [0.44, 3.48, 37.21], [0.44, 1.35, 37.21], [0.44, 5.61, 37.21], [2.06, 3.48, 35.91], [2.06, 6.95, 35.15], [2.04, 3.45, 33.92], [0.43, 6.9, 33.85], [0.42, 4.8, 33.88], [0.42, 2.12, 33.92], [2.04, 6.93, 32.53], [2.01, 3.34, 31.92], [2.01, 6.55, 30.48], [0.39, 3.37, 30.65], [0.39, 1.38, 30.46], [0.39, 5.38, 30.74], [2.0, 3.51, 29.4], [2.05, 13.88, 48.57], [2.05, 17.35, 47.18], [0.44, 13.88, 47.42], [0.44, 18.62, 47.42], [0.44, 16.07, 47.42], [2.05, 13.88, 45.99], [2.06, 17.35, 45.18], [2.06, 0.01, 43.94], [0.44, 17.35, 43.87], [0.44, 15.24, 43.9], [0.44, 19.46, 43.9], [2.06, 17.35, 42.62], [2.06, 0.02, 41.85], [2.05, 17.35, 40.56], [0.44, 0.01, 40.56], [0.44, 18.69, 40.56], [0.44, 16.02, 40.56], [2.06, 0.01, 39.27], [2.06, 17.35, 38.5], [2.05, 0.01, 37.21], [0.44, 17.35, 37.21], [0.44, 15.22, 37.21], [0.44, 19.49, 37.21], [2.06, 17.35, 35.91], [2.06, 0.02, 35.15], [2.06, 17.39, 33.9], [0.43, 0.02, 33.84], [0.45, 18.71, 33.91], [0.45, 16.01, 33.85], [2.04, 0.03, 32.51], [2.08, 17.52, 31.9], [2.01, 0.12, 30.4], [0.47, 17.62, 30.61], [0.51, 15.53, 30.62], [0.41, 19.68, 30.37], [2.09, 17.74, 29.43]], "relaxed_positions_A": [[1.61, 20.63, 7.75], [1.61, 3.22, 7.43], [3.23, 2.61, 8.23], [3.23, 0.64, 8.35], [3.23, 20.8, 10.26], [3.23, 3.23, 10.18], [1.62, 2.62, 11.1], [1.61, 0.64, 11.13], [1.62, 0.0, 12.99], [1.62, 3.23, 12.99], [3.23, 2.6, 13.92], [3.23, 0.63, 13.92], [3.23, 0.0, 15.79], [3.23, 3.23, 15.79], [1.62, 2.6, 16.72], [1.62, 0.63, 16.72], [1.62, 0.0, 18.59], [1.62, 3.23, 18.59], [3.23, 2.6, 19.52], [3.23, 0.63, 19.52], [3.23, 0.0, 21.38], [3.23, 3.23, 21.38], [1.62, 2.6, 22.32], [1.62, 0.63, 22.32], [1.71, 0.1, 24.25], [1.74, 3.26, 24.18], [0.12, 2.69, 25.14], [0.1, 0.69, 25.3], [0.25, 20.69, 27.16], [0.29, 3.34, 27.0], [1.9, 2.48, 27.77], [1.89, 0.51, 28.23], [1.61, 5.03, 7.75], [1.61, 8.42, 7.43], [3.23, 7.81, 8.23], [3.23, 5.85, 8.35], [3.23, 5.19, 10.26], [3.23, 8.44, 10.18], [1.62, 7.83, 11.1], [1.61, 5.85, 11.13], [1.62, 5.2, 12.99], [1.62, 8.43, 12.99], [3.23, 7.8, 13.92], [3.23, 5.83, 13.92], [3.23, 5.2, 15.79], [3.23, 8.43, 15.79], [1.62, 7.8, 16.72], [1.62, 5.83, 16.72], [1.62, 5.2, 18.59], [1.62, 8.43, 18.59], [3.23, 7.8, 19.52], [3.23, 5.83, 19.52], [3.23, 5.2, 21.38], [3.23, 8.43, 21.38], [1.62, 7.8, 22.32], [1.62, 5.83, 22.32], [1.69, 5.24, 24.27], [1.63, 8.34, 24.19], [0.02, 7.75, 25.12], [0.08, 5.78, 25.35], [0.2, 5.35, 27.35], [0.09, 8.53, 26.89], [1.69, 8.23, 27.86], [1.88, 6.27, 28.36], [1.61, 10.23, 7.75], [1.61, 13.62, 7.43], [3.23, 13.01, 8.23], [3.23, 11.05, 8.35], [3.23, 10.4, 10.26], [3.23, 13.64, 10.18], [1.62, 13.03, 11.1], [1.61, 11.05, 11.13], [1.62, 10.41, 12.99], [1.62, 13.63, 12.99], [3.23, 13.01, 13.92], [3.23, 11.03, 13.92], [3.23, 10.41, 15.79], [3.23, 13.63, 15.79], [1.62, 13.01, 16.72], [1.62, 11.03, 16.72], [1.62, 10.41, 18.59], [1.62, 13.63, 18.59], [3.23, 13.01, 19.52], [3.23, 11.03, 19.52], [3.23, 10.41, 21.38], [3.23, 13.63, 21.38], [1.62, 13.01, 22.32], [1.62, 11.03, 22.32], [1.49, 10.32, 24.12], [1.46, 13.63, 24.16], [3.07, 12.93, 25.03], [3.11, 10.99, 24.9], [2.91, 10.52, 26.81], [2.84, 13.57, 26.87], [1.21, 13.0, 27.77], [1.29, 11.16, 27.49], [1.61, 15.43, 7.75], [1.61, 18.82, 7.43], [3.23, 18.21, 8.23], [3.23, 16.25, 8.35], [3.23, 15.6, 10.26], [3.23, 18.84, 10.18], [1.62, 18.23, 11.1], [1.61, 16.25, 11.13], [1.62, 15.61, 12.99], [1.62, 18.83, 12.99], [3.23, 18.21, 13.92], [3.23, 16.23, 13.92], [3.23, 15.61, 15.79], [3.23, 18.83, 15.79], [1.62, 18.21, 16.72], [1.62, 16.23, 16.72], [1.62, 15.61, 18.59], [1.62, 18.83, 18.59], [3.23, 18.21, 19.52], [3.23, 16.23, 19.52], [3.23, 15.61, 21.38], [3.23, 18.83, 21.38], [1.62, 18.21, 22.32], [1.62, 16.23, 22.32], [1.53, 15.59, 24.16], [1.66, 18.94, 24.14], [0.05, 18.24, 24.99], [3.15, 16.29, 24.98], [3.06, 15.49, 26.8], [0.13, 18.77, 26.89], [1.73, 17.84, 27.54], [1.43, 15.93, 27.68], [2.05, 6.95, 48.57], [2.05, 10.42, 47.17], [0.43, 6.95, 47.41], [0.43, 11.69, 47.41], [0.43, 9.14, 47.41], [2.05, 6.95, 45.98], [2.05, 10.42, 45.17], [2.05, 13.89, 43.94], [0.44, 10.42, 43.86], [0.44, 8.31, 43.89], [0.44, 12.53, 43.89], [2.05, 10.42, 42.61], [2.05, 13.89, 41.85], [2.05, 10.42, 40.55], [0.44, 13.89, 40.55], [0.44, 11.76, 40.55], [0.44, 9.09, 40.55], [2.05, 13.89, 39.26], [2.05, 10.42, 38.49], [2.05, 13.89, 37.2], [0.44, 10.42, 37.2], [0.44, 8.29, 37.2], [0.44, 12.55, 37.2], [2.05, 10.42, 35.91], [2.05, 13.89, 35.14], [2.06, 10.43, 33.84], [0.45, 13.92, 33.85], [0.45, 11.78, 33.82], [0.44, 9.09, 33.78], [2.08, 13.87, 32.49], [2.08, 10.43, 31.73], [2.13, 14.27, 30.48], [0.47, 9.93, 30.48], [0.43, 7.89, 30.43], [0.57, 13.1, 29.84], [2.09, 9.66, 29.3], [2.05, 0.01, 48.57], [2.05, 3.48, 47.17], [0.43, 0.01, 47.41], [0.43, 4.76, 47.41], [0.43, 2.21, 47.41], [2.05, 0.01, 45.98], [2.05, 3.48, 45.17], [2.05, 6.95, 43.94], [0.44, 3.48, 43.86], [0.44, 1.37, 43.89], [0.44, 5.6, 43.89], [2.05, 3.48, 42.61], [2.05, 6.96, 41.85], [2.05, 3.49, 40.55], [0.44, 6.95, 40.55], [0.44, 4.82, 40.55], [0.44, 2.15, 40.55], [2.05, 6.95, 39.26], [2.05, 3.49, 38.49], [2.05, 6.95, 37.2], [0.44, 3.49, 37.2], [0.44, 1.35, 37.2], [0.44, 5.62, 37.2], [2.05, 3.48, 35.91], [2.05, 6.96, 35.14], [2.04, 3.45, 33.9], [0.43, 6.91, 33.84], [0.42, 4.81, 33.89], [0.42, 2.13, 33.92], [2.04, 6.92, 32.54], [2.01, 3.36, 31.92], [2.02, 6.58, 30.47], [0.39, 3.39, 30.64], [0.38, 1.39, 30.47], [0.4, 5.39, 30.73], [2.0, 3.51, 29.39], [2.05, 13.89, 48.57], [2.05, 17.35, 47.17], [0.43, 13.89, 47.41], [0.43, 18.63, 47.41], [0.43, 16.08, 47.41], [2.05, 13.89, 45.98], [2.05, 17.36, 45.17], [2.05, 0.02, 43.94], [0.44, 17.35, 43.86], [0.44, 15.24, 43.89], [0.44, 19.47, 43.89], [2.05, 17.36, 42.61], [2.05, 0.02, 41.85], [2.05, 17.36, 40.55], [0.44, 0.02, 40.55], [0.44, 18.69, 40.55], [0.44, 16.02, 40.55], [2.05, 0.02, 39.26], [2.05, 17.36, 38.49], [2.05, 0.02, 37.2], [0.44, 17.36, 37.2], [0.44, 15.23, 37.2], [0.44, 19.49, 37.2], [2.05, 17.36, 35.91], [2.05, 0.02, 35.14], [2.06, 17.39, 33.89], [0.43, 0.03, 33.83], [0.44, 18.72, 33.92], [0.45, 16.01, 33.85], [2.04, 0.04, 32.51], [2.07, 17.53, 31.9], [2.01, 0.13, 30.39], [0.45, 17.63, 30.6], [0.48, 15.55, 30.62], [0.4, 19.69, 30.41], [2.07, 17.8, 29.42]], "largest_force_eV_per_A": 0.029}, "run_times": ["structure search with the learned potential PET-MAD and D3 (236 atoms): 568 s on 16 vCPUs (AMD EPYC).", "r²SCAN+rVV10 potentials and edges of a bulk crystal in our DFT code, 2 runs (4 to 6 atoms): 4 to 6 s each on 16 vCPUs (AMD EPYC, Intel Xeon).", "HSE06 band edges of a bulk crystal in our DFT code, 2 runs (4 to 6 atoms): 5 to 13 s each on 16 vCPUs (AMD EPYC, Intel Xeon).", "r²SCAN+rVV10 relaxation of a slab in our DFT code (236 atoms): 719 s on 60 vCPUs (AMD EPYC).", "r²SCAN+rVV10 single point of a slab in our DFT code (236 atoms): 258 s on 60 vCPUs (AMD EPYC).", "r²SCAN+rVV10 relaxation of a slab in our DFT code, 2 runs (108 to 128 atoms): 95 to 122 s each on 16 vCPUs (AMD EPYC).", "r²SCAN+rVV10 single point of a slab in our DFT code, 2 runs (108 to 128 atoms): 99 to 118 s each on 16 vCPUs (AMD EPYC)."]}